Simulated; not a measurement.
{"series": "Adsorption of the hydrides of Si, P, S and Cl on Si(100)-(2×1), with one Cl on each dimer atom, beyond DFT", "what_changes": "the element", "about": "These values are gathered from the members' own records, and the series may have further members that aren't given here. A pair of members is compared in the methods that have both. The methods disagree on it if two put it in opposite orders, each by more than any stated margin, and it's otherwise too close to tell if one is within that margin. Signs are counted likewise. A percentage is null where the mean size is within the margin. Agreement between methods doesn't show that they're right.", "quantities": [{"quantity": "adsorption energy, in eV", "methods_and_checks": ["Plane-wave PAW DFT, with one adsorbate in a periodic slab's cell. A learned potential proposed the poses, r²SCAN+rVV10 relaxed the best, and the other functionals took its lowest structure, which they relaxed again on metals and left as it was elsewhere, so another form may be lower in them. Each value is for the lowest structure found in which the adsorbate stays whole, counted from the clean slab and the free adsorbate, and is negative for binding. A member that reacted in every start, or in effect in its lowest structure, is missing. Reactions weren't searched for and no barrier was calculated, so a member with no remark on a lower product may be only metastable too. Members can also differ in their cell, as each one's coverage shows, and unlike surfaces in their slab's thickness and in how fully they're ended. The methods beyond DFT are single points on r²SCAN+rVV10's structures. The RPA takes the whole slab and PBEsol's orbitals, and rSE adds renormalised single excitations. A CCSD(T)-corrected value is RPA+rSE's on the slab, or failing that r²SCAN+rVV10's, plus CCSD(T)'s difference from it on a capped cluster."], "members": [{"member": "SiH4", "note": "0.8 per nm²; no bond to the surface; in r²SCAN+rVV10 its class is unchecked against measurements; in CCSD(T) its class is unchecked against measurements", "CCSD(T)-corrected": -0.15, "RPA+rSE": -0.14, "RPA": -0.11, "r²SCAN+rVV10": -0.13, "rev-vdW-DF2": -0.13, "RPBE-D3": -0.14, "HSE06-D3": -0.18, "ωB97M-V": -0.16}, {"member": "PH3", "note": "0.8 per nm²; no bond to the surface; in r²SCAN+rVV10 its class is unchecked against measurements; in CCSD(T) its class is unchecked against measurements", "CCSD(T)-corrected": -0.16, "RPA+rSE": -0.15, "RPA": -0.12, "r²SCAN+rVV10": -0.15, "rev-vdW-DF2": -0.14, "RPBE-D3": -0.14, "HSE06-D3": -0.18, "ωB97M-V": -0.16}, {"member": "H2S", "note": "0.8 per nm²; no bond to the surface; in r²SCAN+rVV10 its class is unchecked against measurements; in CCSD(T) its class is unchecked against measurements", "CCSD(T)-corrected": -0.17, "RPA+rSE": -0.17, "RPA": -0.12, "r²SCAN+rVV10": -0.17, "rev-vdW-DF2": -0.14, "RPBE-D3": -0.16, "HSE06-D3": -0.18, "ωB97M-V": -0.17}, {"member": "HCl", "note": "0.8 per nm²; no bond to the surface; in r²SCAN+rVV10 its class is unchecked against measurements; in CCSD(T) its class is unchecked against measurements", "CCSD(T)-corrected": -0.16, "RPA+rSE": -0.16, "RPA": -0.11, "r²SCAN+rVV10": -0.16, "rev-vdW-DF2": -0.13, "RPBE-D3": -0.14, "HSE06-D3": -0.16, "ωB97M-V": -0.16}], "agreement": {"margin": 0.05, "all methods": {"on_each_member's_sign": {"agree": 4, "disagree": 0}, "on_each_pair's_order": {"agree": 0, "disagree": 0, "too_close_to_tell": 6}}, "RPA+rSE against CCSD(T)-corrected": {"on_each_member's_sign": {"agree": 4, "disagree": 0}, "on_each_pair's_order": {"agree": 0, "disagree": 0, "too_close_to_tell": 6}, "mean_difference": 0.005, "mean_absolute_difference_as_percent_of_the_mean_size": 3.1, "mean_absolute_difference_in_changes_between_members_as_percent_of_their_mean_size": null}, "RPA against CCSD(T)-corrected": {"on_each_member's_sign": {"agree": 4, "disagree": 0}, "on_each_pair's_order": {"agree": 0, "disagree": 0, "too_close_to_tell": 6}, "mean_difference": 0.045, "mean_absolute_difference_as_percent_of_the_mean_size": 28.1, "mean_absolute_difference_in_changes_between_members_as_percent_of_their_mean_size": null}, "r²SCAN+rVV10 against CCSD(T)-corrected": {"on_each_member's_sign": {"agree": 4, "disagree": 0}, "on_each_pair's_order": {"agree": 0, "disagree": 0, "too_close_to_tell": 6}, "mean_difference": 0.0075, "mean_absolute_difference_as_percent_of_the_mean_size": 4.7, "mean_absolute_difference_in_changes_between_members_as_percent_of_their_mean_size": null}, "rev-vdW-DF2 against CCSD(T)-corrected": {"on_each_member's_sign": {"agree": 4, "disagree": 0}, "on_each_pair's_order": {"agree": 0, "disagree": 0, "too_close_to_tell": 6}, "mean_difference": 0.025, "mean_absolute_difference_as_percent_of_the_mean_size": 15.6, "mean_absolute_difference_in_changes_between_members_as_percent_of_their_mean_size": null}, "RPBE-D3 against CCSD(T)-corrected": {"on_each_member's_sign": {"agree": 4, "disagree": 0}, "on_each_pair's_order": {"agree": 0, "disagree": 0, "too_close_to_tell": 6}, "mean_difference": 0.015, "mean_absolute_difference_as_percent_of_the_mean_size": 9.4, "mean_absolute_difference_in_changes_between_members_as_percent_of_their_mean_size": null}, "HSE06-D3 against CCSD(T)-corrected": {"on_each_member's_sign": {"agree": 4, "disagree": 0}, "on_each_pair's_order": {"agree": 0, "disagree": 0, "too_close_to_tell": 6}, "mean_difference": -0.015, "mean_absolute_difference_as_percent_of_the_mean_size": 9.4, "mean_absolute_difference_in_changes_between_members_as_percent_of_their_mean_size": null}, "ωB97M-V against CCSD(T)-corrected": {"on_each_member's_sign": {"agree": 4, "disagree": 0}, "on_each_pair's_order": {"agree": 0, "disagree": 0, "too_close_to_tell": 6}, "mean_difference": -0.0025, "mean_absolute_difference_as_percent_of_the_mean_size": 1.6, "mean_absolute_difference_in_changes_between_members_as_percent_of_their_mean_size": null}}}]}